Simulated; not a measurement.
{"material": "Immm CsS(011) on I-42d CuAlS₂(101)", "family": "junctions of semiconductors and insulators", "design": {"substrate": "CuAlS2", "film": "CsS", "fit": 1}, "method": "One abrupt interface between two stoichiometric slabs in vacuum, at 0 K, with the film strained to the substrate. Each crystal was relaxed beforehand in r²SCAN+rVV10 in VASP. The learned potential PET-MAD ranked its faces and endings, and with D3 chose the arrangement, and but for a ferromagnet set the film's thinning and inner displacements and each slab's far face, which DFT holds as they are. r²SCAN+rVV10 in our DFT code (PAW, 480 eV, dipole correction) relaxed up to 6 Å on each side of the interface, and the same atoms of each slab alone, for up to three pairs of endings. The values are those of the pair with the highest work of separation less what its two cuts cost in the potential. Band edges are those of the unstrained bulk crystals in HSE06, plus any spin–orbit shift from r²SCAN in VASP, lined up by the atoms' potentials in each slab's middle, and followed to the interface along any field there.", "check_against_measurements": {"summary": "The valence offsets were compared with published measurements on 103 pairs, whatever face was measured, and the conduction offsets on 40, many of them derived from measured gaps. They were 0.91 and 0.93 eV off (root mean square). Half of the valence offsets were within 0.38 eV, but 19 missed by over 1 eV, and the worst by 3.9 eV. Sorted afterwards, those with a face that is said to be made neutral by a partly filled plane, or with a warning of a field, did no better than predicting no change, and those with a gap of over 6 eV were about 1.2 eV off. The work and the dipole are unchecked. About a fifth of the library was added after this comparison: most of its magnets, ordered alloys and semimetals, every crystal of over 24 atoms, and those with Pr, Nd or a noble gas.", "properties": {"valence offset": {"bar": "missed, with a mean error in a change of 0.92 eV, against a bar of 0.35 and 1.76 for predicting no change", "least_change_taken_as_resolved": "0.95 eV"}, "conduction offset": {"bar": "missed, with a mean error in a change of 0.70 eV, against a bar of 0.35 and 1.42 for predicting no change", "least_change_taken_as_resolved": "0.95 eV"}}}, "known_limit": "Where a line on other endings gives only their values, their warnings weren't printed. Such an ending may have a field, charge in its bands, next to no gap or rearranged atoms, as about half of those in a test of junctions did. Our DFT code often warns that a k-mesh, which is shifted off Γ, lacks the crystal's symmetry. For 107 bulk crystals with that warning, the HSE06 gaps were within 0.1 eV of VASP's. Its effect on the slabs is untested.", "warnings": ["Nothing tests whether the two crystals would react, or whether this interface could be grown. Other faces, endings or oxygen contents can give very different values."], "substrate": {"formula": "CuAlS2", "space_group": "I-42d", "lattice_lengths_A": [5.277, 5.277, 10.446], "face": "(101)", "cells_in_the_ending": 1, "outer_planes_before_relaxing": "S, Al at 0.6 Å, S at 1.1 Å, Al at 1.7 Å", "hse06_gap_eV": 3.14, "spin_orbit_coupling_included": true, "bare_ionisation_energy_eV": 6.51, "bare_electron_affinity_eV": 3.37}, "film": {"formula": "CsS", "space_group": "Immm", "lattice_lengths_A": [5.132, 7.331, 8.886], "face": "(011)", "cells_in_the_ending": 1, "outer_planes_before_relaxing": "Cs, S at 0.5 Å, S at 2.1 Å, Cs at 2.7 Å", "hse06_gap_eV": 2.7, "spin_orbit_coupling_included": true, "bare_ionisation_energy_eV": 3.44, "bare_electron_affinity_eV": 0.74}, "fit": "1 cell of CsS(011) on 1 of CuAlS₂(101), with [100] along [010], in 30.9 Å² and 48 atoms; the film is strained by +2.8% and +1.6% in the plane and −1.2% along its normal", "values": {"valence_offset_eV": -0.82, "conduction_offset_eV": -1.26, "work_of_separation_J_per_m2": 0.77, "shortest_distance_across_A": 2.36, "interface_dipole_eV": -3.89, "alignment": "staggered (type II), with the lower conduction edge in CsS and the higher valence edge in CuAlS₂"}, "standard_errors": {}, "definitions": {"valence_offset_eV": "The film's valence edge less the substrate's.", "conduction_offset_eV": "The film's conduction edge less the substrate's.", "work_of_separation_J_per_m2": "The energy to part the interface into two relaxed slabs, with the film still strained.", "shortest_distance_across_A": "The shortest distance between an atom of the substrate and one of the film.", "interface_dipole_eV": "How far joining raises the film's levels against the substrate's, from where a common vacuum level puts them."}, "search": ["the learned potential PET-MAD, with D3's dispersion, relaxed 32 placings of 2 pairs of endings, and has a work of separation of 0.79 J/m² for this one", "CuAlS₂ ends, before relaxing and in one cell of its face, in S, Al at 0.6 Å, S at 1.1 Å, Al at 1.7 Å", "CsS ends, before relaxing and in one cell of its face, in Cs, S at 0.5 Å, S at 2.1 Å, Cs at 2.7 Å"], "other_endings": ["in the same DFT with CuAlS₂ ending in Cu, S at 0.6 Å, Cu at 1.2 Å, S at 1.8 Å, which ranks 0.10 J/m² behind: valence offset +0.75 eV, conduction offset +0.32 eV, dipole −2.05 eV and work of separation 0.68 J/m²"], "bonding": "shortest distance across 2.36 Å (S–Al, the film's atom first); contacts within 1.17 times their covalent radii and 0.7 Å of both atoms' shortest: S–Al 3.2 per nm² at 2.36 Å, Cs–S 13.0 per nm² at 3.20–3.73 Å", "structure": {"cell_A": [[5.277, 0.0, 0.0], [2.639, 5.852, 0.0], [0.0, 0.0, 51.84]], "symbols": "Cu S Cu S Al S Al S Cu S Cu S Al S Al S Cu S Cu S Al S Al S Cu S Cu S Al S Al S Cs S S Cs Cs S S Cs Cs S S Cs Cs S S Cs", "substrate_atoms": 32, "positions_from_the_learned_potential_A": [[5.18, 2.68, 7.4], [3.62, 3.98, 6.8], [4.95, 5.25, 8.03], [1.43, 1.53, 8.33], [2.72, 3.39, 8.74], [6.67, 5.11, 9.45], [5.27, 1.06, 10.03], [3.95, 2.8, 10.59], [5.28, 4.57, 11.19], [1.28, 0.47, 11.79], [2.64, 2.23, 12.38], [6.6, 4.01, 13.0], [2.64, 5.75, 13.56], [3.99, 1.66, 14.14], [5.28, 3.42, 14.73], [3.96, 5.17, 15.29], [2.64, 1.09, 15.91], [6.56, 2.85, 16.5], [2.64, 4.61, 17.09], [3.96, 0.54, 17.71], [5.28, 2.28, 18.27], [3.99, 4.04, 18.85], [5.28, 5.8, 19.45], [1.32, 1.71, 20.0], [2.66, 3.46, 20.63], [6.59, 5.23, 21.18], [5.26, 1.17, 21.78], [3.96, 2.93, 22.44], [5.3, 4.69, 22.96], [1.38, 0.6, 23.5], [2.57, 2.39, 24.16], [6.51, 4.08, 24.72], [0.92, 0.83, 45.04], [6.19, 4.45, 44.59], [6.19, 5.8, 42.95], [3.55, 3.5, 42.48], [6.2, 5.59, 39.49], [3.57, 3.25, 38.93], [3.56, 4.73, 37.43], [6.2, 2.39, 36.87], [3.57, 4.48, 33.9], [6.2, 2.13, 33.35], [6.2, 3.62, 31.84], [3.56, 1.27, 31.28], [6.1, 3.48, 28.34], [3.4, 1.38, 27.9], [3.99, 2.1, 25.99], [3.54, 5.52, 26.55]], "relaxed_positions_A": [[5.18, 2.68, 7.4], [3.62, 3.98, 6.8], [4.95, 5.25, 8.03], [1.43, 1.53, 8.33], [2.72, 3.39, 8.74], [6.67, 5.11, 9.45], [5.27, 1.06, 10.03], [3.95, 2.8, 10.59], [5.28, 4.57, 11.19], [1.28, 0.47, 11.79], [2.64, 2.23, 12.38], [6.6, 4.01, 13.0], [2.64, 5.75, 13.56], [3.99, 1.66, 14.14], [5.28, 3.42, 14.73], [3.96, 5.17, 15.29], [2.64, 1.09, 15.91], [6.56, 2.85, 16.5], [2.64, 4.61, 17.09], [3.96, 0.54, 17.71], [5.28, 2.28, 18.27], [3.99, 4.04, 18.85], [5.28, 5.81, 19.45], [1.32, 1.7, 20.0], [2.66, 3.46, 20.63], [6.58, 5.23, 21.19], [5.24, 1.17, 21.79], [3.95, 2.94, 22.46], [5.3, 4.7, 22.97], [1.37, 0.6, 23.51], [2.55, 2.39, 24.15], [6.51, 4.09, 24.74], [0.91, 0.85, 45.03], [6.19, 4.47, 44.57], [6.18, 5.82, 42.94], [3.55, 3.51, 42.47], [6.2, 5.61, 39.47], [3.56, 3.26, 38.92], [3.56, 4.75, 37.41], [6.2, 2.4, 36.86], [3.56, 4.5, 33.89], [6.2, 2.15, 33.34], [6.2, 3.64, 31.83], [3.56, 1.29, 31.27], [6.12, 3.48, 28.26], [3.44, 1.38, 27.94], [3.98, 2.07, 26.01], [3.57, 5.52, 26.54]], "largest_force_eV_per_A": 0.018}, "run_times": ["structure search with the learned potential PET-MAD and D3 (48 atoms): 144 s on 16 vCPUs (AMD EPYC).", "r²SCAN+rVV10 potentials and edges of a bulk crystal in our DFT code, 2 runs (4 to 8 atoms): 5 to 6 s each on 16 vCPUs (AMD EPYC).", "HSE06 band edges of a bulk crystal in our DFT code, 2 runs (4 to 8 atoms): 7 to 15 s each on 16 vCPUs (AMD EPYC).", "r²SCAN+rVV10 relaxation of a slab in our DFT code, 5 runs (16 to 48 atoms): 29 to 451 s each on 16 vCPUs (AMD EPYC).", "r²SCAN+rVV10 single point of a slab in our DFT code, 5 runs (16 to 48 atoms): 13 to 98 s each on 16 vCPUs (AMD EPYC, Intel Xeon)."]}